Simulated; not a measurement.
{"material": "Pm-3m AuZn(100) on Fm-3m MgO(100)", "family": "metals on semiconductors and insulators", "design": {"substrate": "MgO", "film": "AuZn", "fit": 1}, "method": "One abrupt interface between two stoichiometric slabs in vacuum, at 0 K, with the film strained to the substrate. Each crystal was relaxed beforehand in r²SCAN+rVV10 in VASP. The learned potential PET-MAD ranked its faces and endings, and with D3 chose the arrangement, and but for a ferromagnet set the film's thinning and inner displacements and each slab's far face, which DFT holds as they are. r²SCAN+rVV10 in our DFT code (PAW, 480 eV, dipole correction) relaxed up to 6 Å on each side of the interface, and the same atoms of each slab alone, for up to three pairs of endings. The values are those of the pair with the highest work of separation less what its two cuts cost in the potential. Band edges are those of the unstrained bulk crystals in HSE06, plus any spin–orbit shift from r²SCAN in VASP, lined up by the atoms' potentials in each slab's middle, and followed to the interface along any field there.", "check_against_measurements": {"summary": "The barriers were compared with published measurements on 249 pairs, whatever face was measured and with a pair's two barriers related by its measured gap, and were 0.45 eV off for electrons and 0.53 for holes (root mean square), with the largest misses on wide gaps. Their differences between two substrates under one metal beat predicting none, though for electrons only narrowly without the gaps of over 5 eV, but those between two metals on one substrate didn't: they were 0.44 eV off against 0.38, though 70% of those measured at 0.2 eV or more had the right sign. The works were compared with those of 62 pairs, mostly from liquid drops on ceramics or glass and then raised by 28% (the median by which the solid metals' calculated surface energies exceed their liquids' measured surface tensions), and were 0.76 J/m² too high on average, most of all on nitrides, SiC and diamond, and their differences were worse than predicting none (1.04 against 0.54 J/m²). The dipole is unchecked. Where two metals' barriers were calculated to differ by 0.65 eV or more, the measured difference was typically a third of that, so a ranking of metals is the calculation's, and may not hold in real contacts. The 25 electron barriers that were calculated at 0.6 eV or less, with 1.5 eV or more for holes, were 0.5 eV too low on average. About a fifth of the library was added after this comparison: most of its magnets, ordered alloys and semimetals, every crystal of over 24 atoms, and those with Pr, Nd or a noble gas. Eleven electron barriers with those metals, seven of them Cr's, were then 0.77 eV off, or 0.43 without Cr on BN, which was 2.2 eV too low. Three more were stopped unfinished.", "properties": {"electron barrier": {"bar": "missed, with an error in a change of substrate of 0.63 eV, against a bar of 0.40 and 1.31 for predicting no change", "least_change_taken_as_resolved": "0.65 eV"}, "hole barrier": {"bar": "missed, with an error in a change of substrate of 0.80 eV, against a bar of 0.40 and 1.71 for predicting no change", "least_change_taken_as_resolved": "0.8 eV"}}, "failed": {"a barrier's change between two metals on one substrate": "an error of 0.44 eV, against a bar of 0.40 and 0.38 for predicting no change", "work of separation": "an error in a change of 1.04 J/m², against a bar of 0.45 and 0.54 for predicting no change"}}, "known_limit": "Against measurements of liquid metals on crystals with a gap, this method's works of separation did worse than predicting no change. They are those of ideal, clean faces, and can be many times the measured ones, above all on diamond, SiC and nitrides. Where a line on other endings gives only their values, their warnings weren't printed. Such an ending may have a field, charge in its bands, next to no gap or rearranged atoms, as about half of those in a test of junctions did. Our DFT code often warns that a k-mesh, which is shifted off Γ, lacks the crystal's symmetry. For 107 bulk crystals with that warning, the HSE06 gaps were within 0.1 eV of VASP's. Its effect on the slabs is untested.", "warnings": ["Nothing tests whether the two crystals would react, or whether this interface could be grown. Other faces, endings or oxygen contents can give very different values."], "substrate": {"formula": "MgO", "space_group": "Fm-3m", "lattice_lengths_A": [4.185, 4.185, 4.185], "face": "(100)", "cells_in_the_ending": 1, "outer_planes_before_relaxing": "MgO, MgO at 2.1 Å", "hse06_gap_eV": 6.69, "spin_orbit_coupling_included": false, "bare_ionisation_energy_eV": 6.3, "bare_electron_affinity_eV": -0.39}, "film": {"formula": "AuZn", "space_group": "Pm-3m", "lattice_lengths_A": [3.14, 3.14, 3.14], "face": "(100)", "cells_in_the_ending": 1, "outer_planes_before_relaxing": "Zn, Au at 1.6 Å", "bare_work_function_eV": 4.2}, "fit": "8 cells of AuZn(100) on 9 of MgO(100), with [01-1] along [011], in 78.8 Å² and 226 atoms; the film is strained by +0.0% and +0.0% in the plane and +0.3% along its normal", "values": {"electron_barrier_eV": 2.86, "hole_barrier_eV": 3.84, "work_of_separation_J_per_m2": 0.8, "shortest_distance_across_A": 2.13, "interface_dipole_eV": 1.73}, "standard_errors": {"work_of_separation_J_per_m2": 0.05, "electron_barrier_eV": 0.67, "hole_barrier_eV": 0.67, "interface_dipole_eV": 0.26, "shortest_distance_across_A": 0.18}, "definitions": {"electron_barrier_eV": "The substrate's conduction edge less the Fermi level.", "hole_barrier_eV": "The Fermi level less the substrate's valence edge.", "work_of_separation_J_per_m2": "The energy to part the interface into two relaxed slabs, with the film still strained.", "shortest_distance_across_A": "The shortest distance between an atom of the substrate and one of the film.", "interface_dipole_eV": "How far joining raises the film's levels against the substrate's, from where a common vacuum level puts them.", "standard_errors": "Rough allowances for tied endings, a field in a slab or charge in r²SCAN's bands. They aren't statistical, and leave out the method's own error."}, "search": ["the learned potential PET-MAD, with D3's dispersion, relaxed 32 placings of 2 pairs of endings, and has a work of separation of 0.94 J/m² for this one", "MgO ends, before relaxing and in one cell of its face, in MgO, MgO at 2.1 Å", "AuZn ends, before relaxing and in one cell of its face, in Zn, Au at 1.6 Å"], "other_endings": ["in the same DFT with AuZn ending in Au, Zn at 1.6 Å, which ranks 0.15 J/m² behind: electron barrier 4.21 eV, hole barrier 2.49 eV, dipole +1.21 eV and work of separation 0.69 J/m²", "another pair of endings ties with the first, in this ranking or in the potential's alone, so its values could have come first"], "bonding": "shortest distance across 2.13 Å (Zn–O, the film's atom first); contacts within 1.17 times their covalent radii and 0.7 Å of both atoms' shortest: Zn–O 5.1 per nm² at 2.13–2.15 Å, Zn–Mg 2.5 per nm² at 2.87–2.92 Å, Au–Mg 1.3 per nm² at 3.17 Å", "structure": {"cell_A": [[8.877, 0.0, 0.0], [0.0, 8.877, 0.0], [0.0, 0.0, 43.2]], "symbols": "Mg O Mg O Mg O Mg O Mg O Mg O Mg O Mg O Mg O Mg O Mg O Mg O Mg O Mg O Mg O Mg O Mg O Mg O Mg O Mg O Mg O Mg O Mg O Mg O Mg O Mg O Mg O Mg O Mg O Mg O Mg O Mg O Mg O Mg O Mg O Mg O Mg O Mg O Mg O Mg O Mg O Mg O Mg O Mg O Mg O Mg O Mg O Mg O Mg O Mg O Mg O Mg O Mg O Mg O Mg O Mg O Mg O Mg O Mg O Mg O Mg O Mg O Mg O Mg O Mg O Mg O Mg O Mg O Mg O Mg O Mg O Mg O Mg O Mg O Mg O Mg O Mg O Mg O Mg O Mg O Mg O Au Zn Au Zn Au Zn Au Zn Au Zn Au Zn Au Zn Au Zn Au Zn Au Zn Au Zn Au Zn Au Zn Au Zn Au Zn Au Zn Au Zn Au Zn Au Zn Au Zn Au Zn Au Zn Au Zn Au Zn Au Zn Au Zn Au Zn Au Zn Au Zn Au Zn Au Zn Au Zn", "substrate_atoms": 162, "positions_from_the_learned_potential_A": [[8.87, 8.88, 6.54], [1.48, 1.48, 6.52], [1.48, 1.48, 8.63], [8.87, 8.88, 8.65], [2.96, 2.96, 10.72], [1.48, 1.48, 10.74], [1.48, 1.48, 12.82], [0.0, 2.96, 12.82], [0.0, 0.0, 14.91], [1.48, 1.48, 14.91], [1.48, 1.48, 17.01], [2.96, 0.0, 17.01], [0.0, 0.0, 19.1], [1.49, 1.48, 19.09], [1.49, 1.48, 21.19], [0.0, 0.0, 21.15], [0.01, 0.0, 23.29], [1.48, 1.47, 23.23], [8.87, 2.96, 6.54], [1.48, 4.44, 6.52], [1.48, 4.44, 8.63], [8.87, 2.96, 8.65], [2.96, 5.92, 10.72], [1.48, 4.44, 10.74], [1.48, 4.44, 12.82], [0.0, 5.92, 12.82], [0.0, 2.96, 14.91], [1.48, 4.44, 14.91], [1.48, 4.44, 17.01], [2.96, 2.96, 17.01], [0.0, 2.96, 19.11], [1.48, 4.44, 19.09], [1.49, 4.44, 21.21], [0.01, 2.98, 21.19], [8.87, 2.91, 23.3], [1.47, 4.44, 23.34], [8.87, 5.92, 6.54], [1.48, 7.4, 6.52], [1.48, 7.4, 8.63], [8.87, 5.92, 8.65], [2.96, 8.88, 10.72], [1.48, 7.4, 10.74], [1.48, 7.4, 12.82], [0.0, 8.88, 12.82], [0.0, 5.92, 14.91], [1.48, 7.4, 14.91], [1.48, 7.4, 17.01], [2.96, 5.92, 17.01], [0.0, 5.91, 19.11], [1.48, 7.4, 19.09], [1.48, 7.4, 21.19], [0.0, 5.9, 21.18], [8.87, 5.97, 23.3], [1.48, 7.41, 23.22], [2.96, 8.88, 6.54], [4.44, 1.48, 6.52], [4.44, 1.48, 8.63], [2.96, 8.88, 8.65], [5.92, 2.96, 10.72], [4.44, 1.48, 10.74], [4.44, 1.48, 12.82], [2.96, 2.96, 12.82], [2.96, 0.0, 14.91], [4.44, 1.48, 14.91], [4.44, 1.48, 17.01], [5.92, 8.88, 17.01], [2.96, 0.0, 19.11], [4.44, 1.48, 19.09], [4.44, 1.49, 21.21], [2.98, 0.0, 21.19], [2.92, 8.87, 23.3], [4.45, 1.47, 23.36], [2.96, 2.96, 6.54], [4.44, 4.44, 6.52], [4.44, 4.44, 8.63], [2.96, 2.96, 8.65], [5.92, 5.92, 10.72], [4.44, 4.44, 10.74], [4.44, 4.44, 12.82], [2.96, 5.92, 12.82], [2.96, 2.96, 14.91], [4.44, 4.44, 14.91], [4.44, 4.44, 17.01], [5.92, 2.96, 17.01], [2.96, 2.96, 19.11], [4.44, 4.44, 19.09], [4.43, 4.43, 21.21], [2.96, 2.95, 21.19], [2.96, 2.95, 23.4], [4.43, 4.43, 23.23], [2.96, 5.92, 6.54], [4.44, 7.4, 6.52], [4.44, 7.4, 8.63], [2.96, 5.92, 8.65], [5.92, 8.88, 10.72], [4.44, 7.4, 10.74], [4.44, 7.4, 12.82], [2.96, 8.88, 12.82], [2.96, 5.92, 14.91], [4.44, 7.4, 14.91], [4.44, 7.4, 17.01], [5.92, 5.92, 17.01], [2.96, 5.92, 19.11], [4.44, 7.39, 19.09], [4.44, 7.39, 21.2], [2.96, 5.92, 21.19], [2.96, 5.93, 23.38], [4.45, 7.4, 23.34], [5.92, 8.88, 6.54], [7.4, 1.48, 6.52], [7.4, 1.48, 8.63], [5.92, 8.88, 8.65], [8.88, 2.96, 10.72], [7.4, 1.48, 10.74], [7.4, 1.48, 12.82], [5.92, 2.96, 12.82], [5.92, 0.0, 14.91], [7.4, 1.48, 14.91], [7.4, 1.48, 17.01], [8.88, 0.0, 17.01], [5.92, 0.0, 19.11], [7.4, 1.48, 19.09], [7.4, 1.48, 21.19], [5.9, 0.0, 21.18], [5.98, 8.87, 23.29], [7.42, 1.48, 23.22], [5.92, 2.96, 6.54], [7.4, 4.44, 6.52], [7.4, 4.44, 8.63], [5.92, 2.96, 8.65], [8.88, 5.92, 10.72], [7.4, 4.44, 10.74], [7.4, 4.44, 12.82], [5.92, 5.92, 12.82], [5.92, 2.96, 14.91], [7.4, 4.44, 14.91], [7.4, 4.44, 17.01], [8.88, 2.96, 17.01], [5.92, 2.96, 19.11], [7.4, 4.44, 19.09], [7.4, 4.44, 21.19], [5.92, 2.96, 21.19], [5.93, 2.97, 23.36], [7.4, 4.44, 23.33], [5.92, 5.92, 6.54], [7.4, 7.4, 6.52], [7.4, 7.4, 8.63], [5.92, 5.92, 8.65], [8.88, 8.88, 10.72], [7.4, 7.4, 10.74], [7.4, 7.4, 12.82], [5.92, 8.88, 12.82], [5.92, 5.92, 14.91], [7.4, 7.4, 14.91], [7.4, 7.4, 17.01], [8.88, 5.92, 17.01], [5.92, 5.92, 19.11], [7.4, 7.4, 19.09], [7.4, 7.4, 21.18], [5.92, 5.92, 21.18], [5.91, 5.9, 23.3], [7.41, 7.4, 23.22], [2.07, 6.57, 36.68], [2.08, 4.35, 35.26], [2.08, 6.57, 33.61], [2.08, 4.36, 32.06], [2.17, 6.46, 30.42], [2.45, 4.45, 28.55], [2.61, 6.47, 26.58], [1.27, 4.55, 25.49], [6.51, 6.57, 36.68], [6.51, 4.35, 35.26], [6.52, 6.57, 33.61], [6.52, 4.36, 32.06], [6.45, 6.51, 30.45], [6.37, 4.33, 28.8], [6.66, 6.66, 27.4], [7.41, 4.71, 25.56], [8.73, 4.35, 36.68], [8.73, 2.13, 35.26], [8.74, 4.36, 33.61], [8.74, 2.14, 32.06], [8.75, 4.35, 30.61], [8.71, 2.1, 29.11], [8.83, 4.33, 27.8], [0.22, 2.17, 26.29], [2.07, 2.13, 36.68], [2.08, 8.79, 35.26], [2.08, 2.14, 33.61], [2.08, 8.79, 32.06], [2.21, 2.28, 30.32], [2.05, 8.78, 29.11], [2.81, 2.8, 26.47], [2.12, 0.21, 26.29], [4.29, 4.35, 36.68], [4.3, 2.13, 35.26], [4.3, 4.36, 33.61], [4.3, 2.14, 32.06], [4.3, 4.35, 30.51], [4.4, 2.43, 28.6], [4.86, 4.81, 26.2], [4.6, 1.31, 25.49], [6.51, 2.13, 36.68], [6.51, 8.79, 35.26], [6.52, 2.14, 33.61], [6.52, 8.79, 32.06], [6.4, 2.2, 30.44], [6.54, 8.85, 29.04], [6.5, 2.57, 26.72], [6.74, 0.07, 26.1], [8.73, 8.78, 36.68], [8.73, 6.57, 35.26], [8.74, 8.79, 33.61], [8.74, 6.58, 32.06], [8.73, 8.79, 30.6], [8.81, 6.6, 29.08], [8.8, 8.84, 27.58], [0.09, 6.74, 26.12], [4.29, 8.78, 36.68], [4.3, 6.57, 35.26], [4.3, 8.79, 33.61], [4.3, 6.58, 32.06], [4.3, 8.8, 30.58], [4.3, 6.41, 28.77], [4.26, 8.83, 27.75], [4.76, 7.39, 25.54]], "relaxed_positions_A": [[8.87, 8.88, 6.54], [1.48, 1.48, 6.52], [1.48, 1.48, 8.63], [8.87, 8.88, 8.65], [2.96, 2.96, 10.72], [1.48, 1.48, 10.74], [1.48, 1.48, 12.82], [0.0, 2.96, 12.82], [0.0, 0.0, 14.91], [1.48, 1.48, 14.91], [1.48, 1.48, 17.01], [2.96, 0.0, 17.01], [0.0, 0.0, 19.1], [1.48, 1.48, 19.11], [1.48, 1.48, 21.21], [0.0, 0.0, 21.17], [0.0, 0.0, 23.3], [1.47, 1.47, 23.26], [8.87, 2.96, 6.54], [1.48, 4.44, 6.52], [1.48, 4.44, 8.63], [8.87, 2.96, 8.65], [2.96, 5.92, 10.72], [1.48, 4.44, 10.74], [1.48, 4.44, 12.82], [0.0, 5.92, 12.82], [0.0, 2.96, 14.91], [1.48, 4.44, 14.91], [1.48, 4.44, 17.01], [2.96, 2.96, 17.01], [0.0, 2.96, 19.11], [1.48, 4.44, 19.11], [1.49, 4.44, 21.21], [-0.0, 2.98, 21.21], [8.88, 2.9, 23.3], [1.47, 4.44, 23.4], [8.87, 5.92, 6.54], [1.48, 7.4, 6.52], [1.48, 7.4, 8.63], [8.87, 5.92, 8.65], [2.96, 8.88, 10.72], [1.48, 7.4, 10.74], [1.48, 7.4, 12.82], [0.0, 8.88, 12.82], [0.0, 5.92, 14.91], [1.48, 7.4, 14.91], [1.48, 7.4, 17.01], [2.96, 5.92, 17.01], [0.0, 5.92, 19.11], [1.48, 7.4, 19.11], [1.48, 7.4, 21.2], [-0.0, 5.9, 21.21], [8.88, 5.99, 23.31], [1.49, 7.41, 23.24], [2.96, 8.88, 6.54], [4.44, 1.48, 6.52], [4.44, 1.48, 8.63], [2.96, 8.88, 8.65], [5.92, 2.96, 10.72], [4.44, 1.48, 10.74], [4.44, 1.48, 12.82], [2.96, 2.96, 12.82], [2.96, 0.0, 14.91], [4.44, 1.48, 14.91], [4.44, 1.48, 17.01], [5.92, 8.88, 17.01], [2.96, 0.0, 19.11], [4.44, 1.48, 19.11], [4.44, 1.49, 21.21], [2.99, -0.0, 21.21], [2.9, 8.87, 23.3], [4.43, 1.47, 23.4], [2.96, 2.96, 6.54], [4.44, 4.44, 6.52], [4.44, 4.44, 8.63], [2.96, 2.96, 8.65], [5.92, 5.92, 10.72], [4.44, 4.44, 10.74], [4.44, 4.44, 12.82], [2.96, 5.92, 12.82], [2.96, 2.96, 14.91], [4.44, 4.44, 14.91], [4.44, 4.44, 17.01], [5.92, 2.96, 17.01], [2.96, 2.96, 19.11], [4.44, 4.44, 19.11], [4.43, 4.43, 21.23], [2.96, 2.96, 21.22], [2.95, 2.96, 23.4], [4.44, 4.43, 23.27], [2.96, 5.92, 6.54], [4.44, 7.4, 6.52], [4.44, 7.4, 8.63], [2.96, 5.92, 8.65], [5.92, 8.88, 10.72], [4.44, 7.4, 10.74], [4.44, 7.4, 12.82], [2.96, 8.88, 12.82], [2.96, 5.92, 14.91], [4.44, 7.4, 14.91], [4.44, 7.4, 17.01], [5.92, 5.92, 17.01], [2.96, 5.92, 19.11], [4.44, 7.4, 19.11], [4.44, 7.39, 21.2], [2.96, 5.92, 21.22], [2.96, 5.92, 23.38], [4.44, 7.39, 23.43], [5.92, 8.88, 6.54], [7.4, 1.48, 6.52], [7.4, 1.48, 8.63], [5.92, 8.88, 8.65], [8.88, 2.96, 10.72], [7.4, 1.48, 10.74], [7.4, 1.48, 12.82], [5.92, 2.96, 12.82], [5.92, 0.0, 14.91], [7.4, 1.48, 14.91], [7.4, 1.48, 17.01], [8.88, 0.0, 17.01], [5.92, 0.0, 19.11], [7.4, 1.48, 19.11], [7.4, 1.48, 21.2], [5.9, -0.0, 21.21], [5.99, 8.88, 23.31], [7.41, 1.49, 23.25], [5.92, 2.96, 6.54], [7.4, 4.44, 6.52], [7.4, 4.44, 8.63], [5.92, 2.96, 8.65], [8.88, 5.92, 10.72], [7.4, 4.44, 10.74], [7.4, 4.44, 12.82], [5.92, 5.92, 12.82], [5.92, 2.96, 14.91], [7.4, 4.44, 14.91], [7.4, 4.44, 17.01], [8.88, 2.96, 17.01], [5.92, 2.96, 19.11], [7.4, 4.44, 19.11], [7.4, 4.44, 21.2], [5.92, 2.96, 21.22], [5.92, 2.96, 23.37], [7.39, 4.44, 23.43], [5.92, 5.92, 6.54], [7.4, 7.4, 6.52], [7.4, 7.4, 8.63], [5.92, 5.92, 8.65], [8.88, 8.88, 10.72], [7.4, 7.4, 10.74], [7.4, 7.4, 12.82], [5.92, 8.88, 12.82], [5.92, 5.92, 14.91], [7.4, 7.4, 14.91], [7.4, 7.4, 17.01], [8.88, 5.92, 17.01], [5.92, 5.92, 19.11], [7.4, 7.4, 19.1], [7.4, 7.4, 21.2], [5.92, 5.92, 21.21], [5.91, 5.91, 23.3], [7.4, 7.4, 23.25], [2.07, 6.57, 36.62], [2.08, 4.35, 35.2], [2.08, 6.58, 33.55], [2.08, 4.36, 32.0], [2.17, 6.49, 30.39], [2.37, 4.45, 28.62], [2.59, 6.5, 26.67], [1.3, 4.56, 25.53], [6.51, 6.57, 36.62], [6.52, 4.35, 35.2], [6.52, 6.58, 33.55], [6.52, 4.36, 32.0], [6.49, 6.56, 30.38], [6.35, 4.36, 28.81], [6.63, 6.62, 27.3], [7.38, 4.68, 25.57], [8.73, 4.35, 36.62], [8.73, 2.14, 35.2], [8.74, 4.36, 33.55], [8.74, 2.14, 32.0], [8.76, 4.34, 30.56], [8.71, 2.06, 29.06], [8.78, 4.33, 27.78], [0.24, 2.18, 26.34], [2.07, 2.13, 36.62], [2.08, 8.79, 35.2], [2.08, 2.14, 33.55], [2.08, 8.8, 32.0], [2.2, 2.26, 30.26], [1.99, 8.78, 29.07], [2.77, 2.76, 26.56], [2.1, 0.24, 26.33], [4.29, 4.35, 36.62], [4.3, 2.14, 35.2], [4.3, 4.36, 33.55], [4.3, 2.14, 32.0], [4.29, 4.35, 30.48], [4.42, 2.37, 28.65], [4.76, 4.73, 26.39], [4.59, 1.33, 25.53], [6.51, 2.13, 36.62], [6.52, 8.79, 35.2], [6.52, 2.14, 33.55], [6.52, 8.8, 32.0], [6.44, 2.21, 30.42], [6.54, 8.9, 28.95], [6.53, 2.56, 26.77], [6.63, 0.08, 26.11], [8.73, 8.79, 36.62], [8.73, 6.57, 35.2], [8.74, 8.8, 33.55], [8.74, 6.58, 32.0], [8.69, 8.77, 30.54], [8.85, 6.62, 28.99], [8.74, 8.81, 27.46], [0.1, 6.66, 26.15], [4.29, 8.79, 36.62], [4.3, 6.57, 35.2], [4.3, 8.8, 33.55], [4.3, 6.58, 32.0], [4.27, 8.83, 30.54], [4.32, 6.39, 28.78], [4.23, 8.79, 27.75], [4.73, 7.37, 25.56]], "largest_force_eV_per_A": 0.016}, "run_times": ["structure search with the learned potential PET-MAD and D3 (226 atoms): 314 s on 16 vCPUs (AMD EPYC).", "r²SCAN+rVV10 potentials and edges of a bulk crystal in our DFT code (2 atoms): 6 s on 16 vCPUs (Intel Xeon).", "HSE06 band edges of a bulk crystal in our DFT code (2 atoms): 4 s on 16 vCPUs (AMD EPYC).", "r²SCAN+rVV10 relaxation of a slab in our DFT code, 5 runs (64 to 226 atoms): 66 to 990 s each on 16 vCPUs (AMD EPYC, Intel Xeon).", "r²SCAN+rVV10 single point of a slab in our DFT code, 5 runs (64 to 226 atoms): 60 to 859 s each on 16 vCPUs (AMD EPYC)."]}